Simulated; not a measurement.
{"material": "F-43m AlP(110) on R-3c Ga₂O₃(01-12)", "family": "junctions of semiconductors and insulators", "design": {"substrate": "Ga2O3 R-3c", "film": "AlP", "fit": 1}, "method": "One abrupt interface between two stoichiometric slabs in vacuum, at 0 K, with the film strained to the substrate. Indices are on the axes of each space group's standard setting. Each crystal was relaxed beforehand in r²SCAN+rVV10 in VASP. The learned potential PET-MAD ranked its faces and endings, and with D3 chose the arrangement, and but for magnetic metals and some other magnets set the film's thinning and inner displacements and each slab's far face, which DFT holds as they are. r²SCAN+rVV10 in our DFT code (PAW, 480 eV, dipole correction) relaxed up to 6 Å on each side of the interface, and the same atoms of each slab alone, for up to three pairs of endings. The values are those of the pair with the highest work of separation less the cost of its two cuts, which is the potential's less what the bare slabs gain in DFT. Band edges are those of the unstrained bulk crystals in HSE06, plus any spin–orbit shift from r²SCAN in VASP, lined up by the atoms' potentials in each slab's middle, and followed to the interface along any field there.", "check_against_measurements": {"summary": "The valence offsets were compared with published measurements on 103 pairs, whatever face was measured, and the conduction offsets on 40, many of them derived from measured gaps. They were 0.91 and 0.93 eV off (root mean square). Half of the valence offsets were within 0.38 eV, but 19 missed by over 1 eV, and the worst by 3.9 eV. Sorted afterwards, those with a face that is said to be made neutral by a partly filled plane, or with a warning of a field, did no better than predicting no change, and those with a gap of over 6 eV were about 1.2 eV off. The work and the dipole are unchecked. About a fifth of the library was added after this comparison: most of its magnets, ordered alloys and semimetals, every crystal of over 24 atoms, and those with Pr, Nd or a noble gas.", "properties": {"valence offset": {"bar": "missed, with a mean error in a change of 0.92 eV, against a bar of 0.35 and 1.76 for predicting no change", "least_change_taken_as_resolved": "0.95 eV"}, "conduction offset": {"bar": "missed, with a mean error in a change of 0.70 eV, against a bar of 0.35 and 1.42 for predicting no change", "least_change_taken_as_resolved": "0.95 eV"}}}, "known_limit": "Our DFT code often warns that a k-mesh, which is shifted off Γ, lacks the crystal's symmetry. For 107 bulk crystals with that warning, the HSE06 gaps were within 0.1 eV of VASP's. Its effect on the slabs is untested.", "warnings": ["Nothing tests how far the two crystals would react in time, or whether this interface could be grown. Other faces, endings or oxygen contents can give very different values."], "caution": "Some of these results are doubtful; see the notes after them.", "substrate": {"formula": "Ga2O3", "space_group": "R-3c", "lattice_lengths_A": [4.985, 4.985, 13.421], "face": "(01-12)", "cells_in_the_ending": 1, "outer_planes_before_relaxing": "O₂, Ga₂ at 0.3 Å, O₂ at 1.1 Å, Ga₂ at 1.9 Å", "on_the_relaxed_bare_face": "each element's outermost atom lies at a depth of 0.0 Å for O and 0.4 Å for Ga", "hse06_gap_eV": 4.63, "r2scan_rvv10_gap_without_spin_orbit_coupling_eV": 3.53, "spin_orbit_coupling_included": true, "bare_ionisation_energy_eV": 8.14, "bare_electron_affinity_eV": 3.51}, "film": {"formula": "AlP", "space_group": "F-43m", "lattice_lengths_A": [5.464, 5.464, 5.464], "face": "(110)", "cells_in_the_ending": 1, "outer_planes_before_relaxing": "AlP, AlP at 1.9 Å", "on_the_relaxed_bare_face": "each element's outermost atom lies at a depth of 0.0 Å for P and 0.6 Å for Al", "note": "The lattice lengths are the unstrained crystal's, and the bare levels the strained film's.", "hse06_gap_eV": 2.27, "r2scan_rvv10_gap_without_spin_orbit_coupling_eV": 1.86, "spin_orbit_coupling_included": false, "bare_ionisation_energy_eV": 6.11, "bare_electron_affinity_eV": 3.85}, "fit": "4 cells of AlP(110) on 3 of Ga₂O₃(01-12), with [001] along [01-1-1], in 79.6 Å² and 230 atoms; the film is strained by −2.6% and −3.2% in the plane and +1.8% along its normal", "values": {"valence_offset_eV": 2.88, "conduction_offset_eV": 0.51, "work_of_separation_J_per_m2": 1.28, "shortest_distance_across_A": 1.71, "interface_dipole_eV": 0.85, "alignment": "staggered (type II), with the lower conduction edge in Ga₂O₃ and the higher valence edge in AlP"}, "standard_errors": {}, "definitions": {"valence_offset_eV": "The film's valence edge less the substrate's.", "conduction_offset_eV": "The film's conduction edge less the substrate's.", "work_of_separation_J_per_m2": "The energy to part the interface into two relaxed slabs, with the film still strained.", "shortest_distance_across_A": "The shortest distance between an atom of the substrate and one of the film.", "interface_dipole_eV": "How far joining raises the film's levels against the substrate's, from where a common vacuum level puts them."}, "search": ["the learned potential PET-MAD, with D3's dispersion, relaxed 32 placings, and has a work of separation of 1.32 J/m² for this one", "Ga₂O₃ ends, before relaxing and in one cell of its face, in O₂, Ga₂ at 0.3 Å, O₂ at 1.1 Å, Ga₂ at 1.9 Å", "AlP ends, before relaxing and in one cell of its face, in AlP, AlP at 1.9 Å"], "other_endings": [], "bonding": "shortest distance across 1.71 Å (P–O, the film's atom first); contacts within 1.17 times their covalent radii and 0.7 Å of both atoms' shortest: P–O 1.3 per nm² at 1.71 Å, Al–O 3.8 per nm² at 1.73–1.85 Å, P–Ga 3.8 per nm² at 2.32–2.51 Å, Al–Ga 1.3 per nm² at 2.47 Å", "structure": {"cell_A": [[0.0, 5.32, 0.0], [-14.956, 0.0, 0.0], [0.0, 0.0, 50.4]], "symbols": "O O Ga Ga O O Ga Ga O O O O Ga Ga O O Ga Ga O O O O Ga Ga O O Ga Ga O O O O Ga Ga O O Ga Ga O O O O Ga Ga O O Ga Ga O O O O Ga Ga O O Ga Ga O O O O Ga Ga O O Ga Ga O O O O Ga Ga O O Ga Ga O O O O Ga Ga O O Ga Ga O O O O Ga Ga O O Ga Ga O O O O Ga Ga O O Ga Ga O O O O Ga Ga O O Ga Ga O O O O Ga Ga O O Ga Ga O O O O Ga Ga O O Ga Ga O O O O Ga Ga O O Ga Ga O O Al P Al P Al P Al P Al P Al P Al P Al P Al P Al P Al P Al P Al P Al P Al P Al P Al P Al P Al P Al P Al P Al P Al P Al P Al P Al P Al P Al P Al P Al P Al P Al P Al P Al P Al P Al P Al P Al P Al P Al P", "substrate_atoms": 150, "positions_from_the_learned_potential_A": [[-9.24, 3.52, 6.89], [-8.21, 0.87, 6.89], [-7.65, 2.64, 7.31], [-4.81, 5.3, 7.31], [-5.94, 1.43, 7.88], [-6.52, 4.09, 7.88], [-5.03, 2.93, 8.69], [-7.43, 0.27, 8.69], [-8.26, 2.19, 9.12], [-9.19, 4.85, 9.12], [-6.71, 0.43, 10.47], [-5.75, 3.09, 10.47], [-4.98, 4.99, 10.84], [-7.48, 2.33, 10.85], [-8.46, 3.79, 11.6], [-8.99, 1.13, 11.6], [-7.48, 5.26, 12.37], [-4.99, 2.6, 12.37], [-5.74, 4.5, 12.7], [-6.72, 1.84, 12.7], [-9.21, 2.76, 14.13], [-8.23, 0.1, 14.13], [-7.48, 2.0, 14.47], [-4.99, 4.66, 14.47], [-5.97, 0.81, 15.23], [-6.5, 3.47, 15.23], [-4.99, 2.28, 16.0], [-7.48, 4.94, 16.0], [-8.23, 1.52, 16.34], [-9.21, 4.18, 16.34], [-6.72, 5.1, 17.76], [-5.74, 2.44, 17.76], [-4.99, 4.33, 18.1], [-7.48, 1.67, 18.1], [-8.44, 3.15, 18.85], [-8.97, 0.48, 18.87], [-7.42, 4.6, 19.6], [-4.95, 1.98, 19.69], [-5.67, 3.84, 20.02], [-6.67, 1.19, 20.01], [-9.2, 2.18, 21.29], [-8.19, 4.7, 21.31], [-7.49, 1.55, 21.67], [-4.87, 4.0, 21.82], [-5.84, 0.11, 22.6], [-6.4, 2.89, 22.51], [-5.1, 1.64, 23.42], [-7.46, 4.5, 23.09], [-8.18, 0.95, 23.33], [-8.8, 3.63, 23.96], [-4.25, 3.52, 6.89], [-3.22, 0.87, 6.89], [-2.67, 2.64, 7.31], [-14.78, 5.3, 7.31], [-0.96, 1.43, 7.88], [-1.53, 4.09, 7.88], [-0.04, 2.93, 8.69], [-2.45, 0.27, 8.69], [-3.27, 2.19, 9.12], [-4.2, 4.85, 9.12], [-1.72, 0.43, 10.47], [-0.77, 3.09, 10.47], [-14.95, 4.99, 10.84], [-2.49, 2.33, 10.85], [-3.47, 3.79, 11.6], [-4.01, 1.13, 11.6], [-2.49, 5.26, 12.37], [-0.0, 2.6, 12.37], [-0.76, 4.5, 12.7], [-1.74, 1.84, 12.7], [-4.23, 2.76, 14.13], [-3.25, 0.1, 14.13], [-2.49, 2.0, 14.47], [-0.0, 4.66, 14.47], [-0.98, 0.81, 15.23], [-1.51, 3.47, 15.23], [-0.0, 2.28, 16.0], [-2.49, 4.94, 16.0], [-3.25, 1.52, 16.34], [-4.23, 4.18, 16.34], [-1.74, 5.1, 17.76], [-0.76, 2.44, 17.76], [-0.0, 4.33, 18.1], [-2.49, 1.67, 18.1], [-3.46, 3.12, 18.92], [-4.0, 0.48, 18.92], [-2.53, 4.63, 19.66], [-0.01, 1.93, 19.57], [-0.83, 3.82, 19.97], [-1.71, 1.16, 20.02], [-4.13, 2.1, 21.58], [-3.18, 4.79, 21.52], [-2.4, 1.28, 21.78], [-0.1, 3.85, 21.68], [-0.95, 5.26, 22.68], [-1.34, 2.58, 22.74], [-14.84, 1.31, 23.41], [-2.33, 4.21, 23.9], [-3.36, 0.83, 24.22], [-4.28, 3.48, 23.96], [-14.22, 3.52, 6.89], [-13.19, 0.87, 6.89], [-12.64, 2.64, 7.31], [-9.79, 5.3, 7.31], [-10.93, 1.43, 7.88], [-11.5, 4.09, 7.88], [-10.01, 2.93, 8.69], [-12.42, 0.27, 8.69], [-13.24, 2.19, 9.12], [-14.17, 4.85, 9.12], [-11.7, 0.43, 10.47], [-10.74, 3.09, 10.47], [-9.97, 4.99, 10.84], [-12.47, 2.33, 10.85], [-13.44, 3.79, 11.6], [-13.98, 1.13, 11.6], [-12.46, 5.26, 12.37], [-9.97, 2.6, 12.37], [-10.73, 4.5, 12.7], [-11.71, 1.84, 12.7], [-14.2, 2.76, 14.13], [-13.22, 0.1, 14.13], [-12.46, 2.0, 14.47], [-9.97, 4.66, 14.47], [-10.95, 0.81, 15.23], [-11.48, 3.47, 15.23], [-9.97, 2.28, 16.0], [-12.46, 4.94, 16.0], [-13.22, 1.52, 16.34], [-14.2, 4.18, 16.34], [-11.71, 5.1, 17.76], [-10.73, 2.44, 17.76], [-9.97, 4.33, 18.1], [-12.46, 1.67, 18.1], [-13.46, 3.13, 18.86], [-13.98, 0.46, 18.88], [-12.51, 4.63, 19.64], [-9.97, 1.94, 19.56], [-10.77, 3.86, 19.91], [-11.73, 1.21, 20.0], [-14.27, 2.07, 21.34], [-13.29, 4.5, 21.39], [-12.44, 1.78, 21.64], [-9.91, 3.99, 21.58], [-10.78, 0.1, 22.42], [-11.23, 2.9, 22.54], [-9.95, 1.52, 23.32], [-12.33, 4.6, 23.05], [-13.01, 1.05, 23.26], [-13.28, 3.8, 24.31], [-6.8, 5.21, 42.87], [-4.94, 4.08, 43.51], [-4.93, 2.97, 41.43], [-6.8, 1.59, 41.3], [-6.8, 0.29, 39.35], [-4.93, 4.22, 39.4], [-4.93, 2.96, 37.41], [-6.8, 1.59, 37.41], [-6.8, 0.3, 35.44], [-4.93, 4.25, 35.44], [-4.93, 2.96, 33.47], [-6.8, 1.59, 33.47], [-6.8, 0.3, 31.51], [-4.93, 4.25, 31.51], [-4.97, 2.96, 29.56], [-6.83, 1.6, 29.54], [-6.75, 0.42, 27.49], [-4.94, 4.31, 27.65], [-4.76, 3.12, 25.69], [-6.56, 1.7, 25.54], [-10.54, 5.21, 42.87], [-8.68, 4.08, 43.51], [-8.67, 2.97, 41.43], [-10.54, 1.59, 41.3], [-10.54, 0.29, 39.35], [-8.67, 4.22, 39.4], [-8.67, 2.96, 37.41], [-10.54, 1.59, 37.41], [-10.54, 0.3, 35.44], [-8.67, 4.25, 35.44], [-8.67, 2.96, 33.47], [-10.54, 1.59, 33.47], [-10.54, 0.3, 31.51], [-8.67, 4.25, 31.51], [-8.68, 3.01, 29.48], [-10.52, 1.57, 29.49], [-10.55, 0.27, 27.46], [-8.61, 4.31, 27.49], [-8.6, 2.93, 25.55], [-10.59, 1.69, 25.58], [-14.28, 5.21, 42.87], [-12.41, 4.08, 43.51], [-12.41, 2.97, 41.43], [-14.28, 1.59, 41.3], [-14.28, 0.29, 39.35], [-12.41, 4.22, 39.4], [-12.41, 2.96, 37.41], [-14.28, 1.59, 37.41], [-14.28, 0.3, 35.44], [-12.41, 4.25, 35.44], [-12.41, 2.96, 33.47], [-14.28, 1.59, 33.47], [-14.28, 0.3, 31.51], [-12.41, 4.25, 31.51], [-12.38, 2.96, 29.52], [-14.25, 1.57, 29.56], [-14.33, 0.21, 27.63], [-12.44, 4.21, 27.55], [-12.65, 2.85, 25.6], [-14.54, 1.53, 25.74], [-3.07, 5.21, 42.87], [-1.2, 4.08, 43.51], [-1.19, 2.97, 41.43], [-3.06, 1.59, 41.3], [-3.06, 0.29, 39.35], [-1.19, 4.22, 39.4], [-1.19, 2.96, 37.41], [-3.06, 1.59, 37.41], [-3.06, 0.3, 35.44], [-1.19, 4.25, 35.44], [-1.19, 2.96, 33.47], [-3.06, 1.59, 33.47], [-3.06, 0.3, 31.51], [-1.19, 4.25, 31.51], [-1.18, 2.89, 29.64], [-3.09, 1.61, 29.58], [-3.06, 0.27, 27.68], [-1.24, 4.22, 27.79], [-1.28, 3.05, 25.81], [-3.07, 1.53, 25.72]], "relaxed_positions_A": [[-9.24, 3.52, 6.89], [-8.21, 0.87, 6.89], [-7.65, 2.64, 7.31], [-4.81, 5.3, 7.31], [-5.94, 1.43, 7.88], [-6.52, 4.09, 7.88], [-5.03, 2.93, 8.69], [-7.43, 0.27, 8.69], [-8.26, 2.19, 9.12], [-9.19, 4.85, 9.12], [-6.71, 0.43, 10.47], [-5.75, 3.09, 10.47], [-4.98, 4.99, 10.84], [-7.48, 2.33, 10.85], [-8.46, 3.79, 11.6], [-8.99, 1.13, 11.6], [-7.48, 5.26, 12.37], [-4.99, 2.6, 12.37], [-5.74, 4.5, 12.7], [-6.72, 1.84, 12.7], [-9.21, 2.76, 14.13], [-8.23, 0.1, 14.13], [-7.48, 2.0, 14.47], [-4.99, 4.66, 14.47], [-5.97, 0.81, 15.23], [-6.5, 3.47, 15.23], [-4.99, 2.28, 16.0], [-7.48, 4.94, 16.0], [-8.23, 1.52, 16.34], [-9.21, 4.18, 16.34], [-6.72, 5.1, 17.76], [-5.74, 2.44, 17.76], [-4.99, 4.33, 18.1], [-7.48, 1.67, 18.1], [-8.44, 3.16, 18.82], [-8.98, 0.48, 18.84], [-7.41, 4.59, 19.6], [-4.94, 1.98, 19.72], [-5.67, 3.84, 20.01], [-6.68, 1.2, 19.99], [-9.2, 2.18, 21.27], [-8.21, 4.7, 21.28], [-7.5, 1.52, 21.67], [-4.85, 3.97, 21.87], [-5.87, 0.1, 22.56], [-6.42, 2.87, 22.5], [-5.16, 1.6, 23.47], [-7.48, 4.47, 23.06], [-8.2, 0.91, 23.31], [-8.85, 3.6, 23.9], [-4.25, 3.52, 6.89], [-3.22, 0.87, 6.89], [-2.67, 2.64, 7.31], [-14.78, 5.3, 7.31], [-0.96, 1.43, 7.88], [-1.53, 4.09, 7.88], [-0.04, 2.93, 8.69], [-2.45, 0.27, 8.69], [-3.27, 2.19, 9.12], [-4.2, 4.85, 9.12], [-1.72, 0.43, 10.47], [-0.77, 3.09, 10.47], [-14.95, 4.99, 10.84], [-2.49, 2.33, 10.85], [-3.47, 3.79, 11.6], [-4.01, 1.13, 11.6], [-2.49, 5.26, 12.37], [0.0, 2.6, 12.37], [-0.76, 4.5, 12.7], [-1.74, 1.84, 12.7], [-4.23, 2.76, 14.13], [-3.25, 0.1, 14.13], [-2.49, 2.0, 14.47], [0.0, 4.66, 14.47], [-0.98, 0.81, 15.23], [-1.51, 3.47, 15.23], [0.0, 2.28, 16.0], [-2.49, 4.94, 16.0], [-3.25, 1.52, 16.34], [-4.23, 4.18, 16.34], [-1.74, 5.1, 17.76], [-0.76, 2.44, 17.76], [0.0, 4.33, 18.1], [-2.49, 1.67, 18.1], [-3.46, 3.13, 18.89], [-4.0, 0.49, 18.9], [-2.53, 4.63, 19.68], [-0.02, 1.93, 19.58], [-0.83, 3.83, 19.96], [-1.72, 1.17, 20.01], [-4.13, 2.1, 21.54], [-3.19, 4.79, 21.51], [-2.42, 1.28, 21.8], [-0.09, 3.85, 21.68], [-0.94, 5.27, 22.67], [-1.34, 2.6, 22.73], [-14.85, 1.29, 23.5], [-2.29, 4.2, 23.85], [-3.38, 0.85, 24.17], [-4.29, 3.5, 23.91], [-14.22, 3.52, 6.89], [-13.19, 0.87, 6.89], [-12.64, 2.64, 7.31], [-9.79, 5.3, 7.31], [-10.93, 1.43, 7.88], [-11.5, 4.09, 7.88], [-10.01, 2.93, 8.69], [-12.42, 0.27, 8.69], [-13.24, 2.19, 9.12], [-14.17, 4.85, 9.12], [-11.7, 0.43, 10.47], [-10.74, 3.09, 10.47], [-9.97, 4.99, 10.84], [-12.47, 2.33, 10.85], [-13.44, 3.79, 11.6], [-13.98, 1.13, 11.6], [-12.46, 5.26, 12.37], [-9.97, 2.6, 12.37], [-10.73, 4.5, 12.7], [-11.71, 1.84, 12.7], [-14.2, 2.76, 14.13], [-13.22, 0.1, 14.13], [-12.46, 2.0, 14.47], [-9.97, 4.66, 14.47], [-10.95, 0.81, 15.23], [-11.48, 3.47, 15.23], [-9.97, 2.28, 16.0], [-12.46, 4.94, 16.0], [-13.22, 1.52, 16.34], [-14.2, 4.18, 16.34], [-11.71, 5.1, 17.76], [-10.73, 2.44, 17.76], [-9.97, 4.33, 18.1], [-12.46, 1.67, 18.1], [-13.46, 3.14, 18.83], [-13.98, 0.47, 18.86], [-12.51, 4.62, 19.64], [-9.97, 1.93, 19.57], [-10.77, 3.87, 19.9], [-11.73, 1.22, 19.98], [-14.25, 2.1, 21.31], [-13.29, 4.54, 21.37], [-12.45, 1.73, 21.65], [-9.92, 3.98, 21.59], [-10.8, 0.12, 22.4], [-11.25, 2.9, 22.52], [-9.96, 1.51, 23.36], [-12.34, 4.59, 23.04], [-13.03, 1.04, 23.27], [-13.31, 3.8, 24.29], [-6.81, 5.24, 42.92], [-4.94, 4.11, 43.56], [-4.94, 3.0, 41.47], [-6.81, 1.62, 41.35], [-6.8, 0.31, 39.39], [-4.94, 4.25, 39.44], [-4.94, 2.99, 37.45], [-6.8, 1.62, 37.45], [-6.8, 0.33, 35.49], [-4.94, 4.28, 35.49], [-4.94, 2.99, 33.52], [-6.8, 1.62, 33.52], [-6.8, 0.33, 31.55], [-4.94, 4.28, 31.55], [-4.98, 3.01, 29.59], [-6.83, 1.63, 29.56], [-6.74, 0.47, 27.51], [-4.94, 4.34, 27.65], [-4.75, 3.18, 25.66], [-6.58, 1.77, 25.54], [-10.55, 5.24, 42.92], [-8.68, 4.11, 43.56], [-8.68, 3.0, 41.47], [-10.55, 1.62, 41.35], [-10.54, 0.31, 39.39], [-8.68, 4.25, 39.44], [-8.67, 2.99, 37.45], [-10.54, 1.62, 37.45], [-10.54, 0.33, 35.49], [-8.67, 4.28, 35.49], [-8.67, 2.99, 33.52], [-10.54, 1.62, 33.52], [-10.54, 0.33, 31.55], [-8.67, 4.28, 31.55], [-8.68, 3.05, 29.51], [-10.52, 1.6, 29.52], [-10.55, 0.31, 27.5], [-8.6, 4.35, 27.49], [-8.64, 2.98, 25.54], [-10.62, 1.7, 25.59], [-14.29, 5.24, 42.92], [-12.42, 4.11, 43.56], [-12.42, 3.0, 41.47], [-14.29, 1.62, 41.35], [-14.28, 0.31, 39.39], [-12.41, 4.25, 39.44], [-12.41, 2.99, 37.45], [-14.28, 1.62, 37.45], [-14.28, 0.33, 35.49], [-12.41, 4.28, 35.49], [-12.41, 2.99, 33.52], [-14.28, 1.62, 33.52], [-14.28, 0.33, 31.55], [-12.41, 4.28, 31.55], [-12.38, 3.0, 29.56], [-14.25, 1.6, 29.59], [-14.34, 0.23, 27.68], [-12.43, 4.24, 27.57], [-12.67, 2.89, 25.61], [-14.57, 1.57, 25.79], [-3.07, 5.24, 42.92], [-1.2, 4.11, 43.56], [-1.2, 3.0, 41.47], [-3.07, 1.62, 41.35], [-3.07, 0.31, 39.39], [-1.2, 4.25, 39.44], [-1.2, 2.99, 37.45], [-3.07, 1.62, 37.45], [-3.07, 0.33, 35.49], [-1.2, 4.28, 35.49], [-1.2, 2.99, 33.52], [-3.07, 1.62, 33.52], [-3.07, 0.33, 31.55], [-1.2, 4.28, 31.55], [-1.19, 2.91, 29.69], [-3.1, 1.64, 29.61], [-3.07, 0.32, 27.7], [-1.27, 4.24, 27.83], [-1.32, 3.1, 25.84], [-3.09, 1.55, 25.7]], "largest_force_eV_per_A": 0.036}, "notes_on_the_results": {"warnings": ["The crystals have begun to react or mix, and the values include that. These atoms have lost at least half of their shortest bonds to their own crystal, and are bonded to the other: 1 O of Ga₂O₃ (from Ga to Al)."]}, "run_times": ["structure search with the learned potential PET-MAD and D3 (230 atoms): 549 s on 16 vCPUs (AMD EPYC).", "r²SCAN+rVV10 potentials and edges of a bulk crystal in our DFT code, 2 runs (2 to 10 atoms): 5 to 12 s each on 16 vCPUs (AMD EPYC).", "HSE06 band edges of a bulk crystal in our DFT code, 2 runs (2 to 10 atoms): 4 to 7 s each on 16 vCPUs (AMD EPYC).", "r²SCAN+rVV10 relaxation of a slab in our DFT code, 3 runs (80 to 230 atoms): 36 to 613 s each on 16 vCPUs (AMD EPYC).", "r²SCAN+rVV10 single point of a slab in our DFT code, 3 runs (80 to 230 atoms): 19 to 165 s each on 16 vCPUs (AMD EPYC)."]}